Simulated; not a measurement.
{"reaction": "NiCl2 + BH3 → NiHCl + BH2Cl", "what": "Exchange of ligands in the gas: Cl on Ni changes places with H on the B of BH3.", "about": "One reaction of two uncharged molecules in the gas. The first is a precursor for atomic layer or chemical vapour deposition, a fragment of one or the product of its earlier exchanges, and the other a co-reactant, etchant, by-product or radical that it may meet. Such reactions run where doses overlap, and are only analogues of those on a surface. The reaction was listed by rule, so the same pair may react faster in another way, and its molecules may never have been made. Each is taken as a monomer, though some, such as BH3 and many of Al's, dimerise. Formulas show which atoms are joined, and no multiple bonds.", "method": {"program": "PySCF 2.15.1, in Gaussian basis sets with density fitting. Elements beyond Kr have scalar-relativistic core potentials, and lighter ones no relativity.", "search": "The learned potential OrbMol-v2 searched each molecule's shapes, conformers and spins. It sought the path from random guesses with the bonds half made, and by drawing the free molecules together, and followed each saddle down on both sides. Isomers of one complex are taken to interconvert freely.", "structures": "The lowest few forms of each molecule and the lowest path's saddles were relaxed in ωB97X-D3(BJ), in def2-TZVP with def2-SVP on C and H. So were that path's intermediates, and the reactants' complex and the deepest one where the potential binds them by over 34 kJ/mol, in one whole spin. That functional also gave the harmonic vibrations (by finite differences), the dipoles, the Mayer bond orders and the Hirshfeld charges, whose free atoms are spherical, spin-restricted Hartree–Fock ones.", "energies": "Single points on those structures in def2-TZVPD, with no counterpoise correction. ωB97M-V is the main method, and each molecule has the spin that is lowest in it. Open shells are unrestricted, and so is a singlet saddle, pair's complex or molecule with a partly filled d shell, where ωB97X-D3(BJ) finds that lower. Those states were tested for stability only in that functional, from which the others start. The d⁰ molecules of Cr, Ru and Os were tested too, unless a doubt says otherwise, but are taken as open shells only where all four functionals prefer that by 8 kJ/mol or more, since exact exchange favours it. Other singlet molecules are restricted and untested. r²SCAN has no exact exchange, and usually puts barriers too low. Spin–orbit coupling is left out, but for the levels of free O, OH and halogen atoms, which are from separate first-order PBE0 runs in our DFT code.", "CCSD(T)": "On restricted Hartree–Fock orbitals with a frozen core, in def2-TZVPP, plus MP2's change on going to def2-QZVPP. It isn't extrapolated to a complete basis. Transition metals' outer s and p shells, and the d shells of Ga to Br and In to I, are correlated in these valence bases with no counterpoise correction, which overbinds their saddles and complexes (by up to 26 kJ/mol, or 39%, in a few tests in MP2).", "thermal_terms": "Ideal gases at 1 bar, of rigid rotors with unscaled harmonic vibrations, each in one conformer. The entropy of modes under about 100 cm⁻¹ is damped by Grimme's formula. All the methods share these terms.", "rates": "Transition-state theory from the free reactants over each saddle, with Eckart's tunnelling. That is in series with their meeting, as hard spheres 5 Å across, and with the products' parting, by detailed balance with such a meeting (or for a single product, with its falling apart at kT/h). They're forward rates, in the limit of high pressure, with any complex in a steady state. An error of 10 kJ/mol changes one eightfold at 300 °C. The shared entropies' error can be tenfold too, and isn't in the spread."}, "known_errors": ["Against measurements on small molecules, ωB97M-V missed three of our five marks. Its reaction enthalpies are off by 7 kJ/mol on average (8%) in 27 cases with no transition metal, which passed, and by 20 (24%) in 14 with one, which missed. Its 16 rates of abstraction are off threefold on average, which passed. Its 12 other rates are off twentyfold, and their changes between like cases by 106%, which missed. The worst are its only two of transition metals: Ti(NMe2)4 with NH3 is ten million times too slow, for no known reason, and Fe(CO)4 with H2, which changes spin, 20,000 times too fast. Its 20 activation energies are off by 7 kJ/mol (42%), which missed. In that order CCSD(T), which lacks that Ti case, is off by 6%, 16%, elevenfold, eightfold and 21%. Four more cases have no calculated rate. Nearly all the rates are of silanes and germanes, and none is of Mo, W, Ru, Rh or Ir, nor of an exchange between centres, a silylation, an addition to an oxo or a transfer of O.", "In 47 random cases with a rate, most of them small, a separate search from other random starts gave one over ten times higher in 1 (2%), by 300,000 times, and over ten times lower in 2.", "DFT refines only the potential's lowest saddle for a stage, unless that fails. "], "molecules": {"NiCl2": {"spin": "triplet", "reacting_bonds": ["Ni–Cl 2.07 Å, order 1.15"], "charges_e": ["Ni +0.41"], "dipole_D": 0.01, "symmetry_number": 2}, "BH3": {"spin": "singlet", "reacting_bonds": ["B–H 1.20 Å, order 0.98"], "charges_e": ["B +0.18"], "dipole_D": 0.0, "symmetry_number": 6}, "NiHCl": {"spin": "triplet", "other_spins_over_it_kJ_mol": {"singlet, as one determinant that mixes spins (⟨S²⟩ is 0.75 in ωB97M-V), so the pure spin's gap can be twice this": {"ωB97M-V": 43.7, "PW6B95-D3(BJ)": 40.1, "PBE0-D3(BJ)": 46.0, "r²SCAN-D4": 38.9}}, "reacting_bonds": ["Ni–H 1.52 Å, order 0.96"], "charges_e": ["Ni +0.42"], "dipole_D": 2.62, "symmetry_number": 1}, "BH2Cl": {"spin": "singlet", "reacting_bonds": ["B–Cl 1.74 Å, order 1.32"], "charges_e": ["B +0.17"], "dipole_D": 0.64, "symmetry_number": 2}}, "reaction_enthalpy_at_298_K_kJ_mol": {"ωB97M-V": 42.8, "PW6B95-D3(BJ)": 46.9, "PBE0-D3(BJ)": 42.7, "r²SCAN-D4": 55.8, "CCSD(T)": 50.6, "range": "13.1 kJ/mol, 27% of their mean size", "signs": "agree"}, "of_which_zero_point_kJ_mol": -3.4, "reaction_entropy_at_298_K_J_mol_K": 30.0, "ωB97M-V_reaction_free_energy_at_1_bar_kJ_mol": {"100 °C": 31.1, "200 °C": 27.5, "300 °C": 23.9, "400 °C": 20.1}, "paths": [{"whole_spin": "triplet", "tries": 64, "path": "The lowest found. A lower one may exist.", "stages": [{"no_barrier": "On the potential the free reactants can fall together into an intermediate with both the old and the new bonds with no barrier. ωB97X-D3(BJ) single points at 21 places on that approach, from -12 to -136 kJ/mol over those molecules in their lowest spins, show none over 4 kJ/mol, though one between two of them wouldn't show, and that functional and basis tend to bind more than ωB97M-V does."}, {"no_barrier": "On the potential the free products can fall together into an intermediate with both the old and the new bonds with no barrier. ωB97X-D3(BJ) single points at 23 places on that approach, from -17 to -192 kJ/mol over those molecules in their lowest spins, show none over 4 kJ/mol, though one between two of them wouldn't show, and that functional and basis tend to bind more than ωB97M-V does."}], "lowest_complexes_found": [{"what": "an intermediate with both the old and the new bonds", "enthalpy_over_the_free_reactants_at_298_K_kJ_mol": {"ωB97M-V": -118.9, "PW6B95-D3(BJ)": -129.9, "PBE0-D3(BJ)": -136.2, "r²SCAN-D4": -139.6, "range": "20.7 kJ/mol, 16% of their mean size", "signs": "agree"}, "entropy_at_298_K_J_mol_K": -130.1, "parting": ["Ni–Cl 2.37 Å, order 0.43", "B–H 1.28 Å, order 0.68"], "forming": ["Ni–H 1.77 Å, order 0.31", "B–Cl 1.90 Å, order 0.88"], "other_bonds_between_the_two": ["Ni–B 2.00 Å, order 0.46", "Ni–H 1.78 Å, order 0.31"], "charge_on_the_first_reactants_atoms_e": 0.07, "spin_on_them": 1.84}]}], "rates": {"no_saddle": "The methods enter only by the reaction's free energy, so their agreement says nothing of the rate's error.", "°C": [100, 200, 300, 400], "log10_rate_constant_cm3_per_molecule_and_s": {"ωB97M-V": [-13.8, -12.4, -11.5, -10.9], "PW6B95-D3(BJ)": [-14.3, -12.9, -11.9, -11.2], "PBE0-D3(BJ)": [-13.8, -12.4, -11.5, -10.8], "r²SCAN-D4": [-15.6, -13.8, -12.7, -11.9], "CCSD(T)": [-14.9, -13.3, -12.2, -11.5], "range": [1.8, 1.4, 1.2, 1.1]}, "ωB97M-V_log10_chance_per_collision": [-4.6, -3.2, -2.4, -1.8], "ωB97M-V_limited_at_300_°C_by": "the products' parting, so this is only a ceiling, and the need to line up can make the real rate far lower"}, "doubts": ["Some of these results are doubtful; see the notes after them."], "notes_on_the_results": {"doubts": ["CCSD(T) is unsure for NiHCl, whose T1 diagnostic is 0.046.", "At 100 °C and 1 bar a complex's free energy in ωB97M-V is 70 kJ/mol under both the free reactants' and the products'. So once collisions have cooled it the pair can be held there, and the products may come far more slowly than this rate, which counts only free reactants."]}, "run_times": ["search over shapes, conformers and spins, with the learned potential OrbMol-v2, 4 runs (3 to 4 atoms): 10 to 13 s each on 4 vCPUs (AMD EPYC, Intel Xeon).", "ωB97X-D3(BJ) relaxations and vibrations, and single points in four functionals, in PySCF, 2 runs (3 atoms): 128 to 596 s each on 16 vCPUs (AMD EPYC).", "ωB97X-D3(BJ) relaxations and vibrations, and single points in four functionals, in PySCF, 2 runs (4 atoms): 14 to 18 s each on 4 vCPUs (AMD EPYC).", "search for a reaction's path, with the learned potential OrbMol-v2 (7 atoms): 99 s on 16 vCPUs (AMD EPYC).", "ωB97X-D3(BJ) single points along a path, in PySCF, 2 runs (7 atoms): 1,142 to 1,237 s each on 8 vCPUs (AMD EPYC).", "ωB97X-D3(BJ) relaxation of a complex, its vibrations, and single points in four functionals, in PySCF (7 atoms): 313 s on 8 vCPUs (Intel Xeon).", "CCSD(T) in a triple-zeta basis, and MP2 in that and a quadruple-zeta one, in PySCF (3 atoms): 410 s on 8 vCPUs (AMD EPYC).", "CCSD(T) in a triple-zeta basis, and MP2 in that and a quadruple-zeta one, in PySCF, 3 runs (3 to 4 atoms): 5 to 214 s each on 4 vCPUs (AMD EPYC, Intel Xeon)."]}